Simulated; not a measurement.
{"formula": "CrAsS", "space_group": "P2_13", "property": "magnetocrystalline anisotropy and orbital moments", "method": {"name": "r²SCAN with spin–orbit coupling, by second variation with a local stand-in for r²SCAN's exchange–correlation kernel in the spins' response", "program": "dft", "known_error": "We haven't tested its orbital moments against measurements."}, "notes": ["The crystal and its order are cubic, so to second order in the coupling no direction is favoured. The fourth-order constant that is left isn't calculated.", "Orbital moments are means over a site's atoms, within atomic spheres, in second variation, and positive where parallel to the atom's spin.", "The finest k-mesh has 54 points, with 121 empty bands and a smearing of 0.05 eV.", "The remaining notes are on the crystal's structure and ground state.", "r²SCAN can choose the wrong magnetic order, or give one to a crystal that really has none."], "caution": "The crystal's structure or ground state is in some doubt; see the notes after the results.", "structure": {"cell": {"a": 5.951}, "sites": [["Cr", "4a", 0.2578, 0.2578, 0.2578], ["As", "4a", 0.6357, 0.6357, 0.6357], ["S", "4a", 0.8582, 0.8582, 0.8582]], "relaxed_in": "r²SCAN", "starting_structure": "a guess, made by putting other elements into a known structure and scaling its cell"}, "values": {"anisotropy_constant_MJ_per_m3": null, "spin_magnetisation_T": 0.66, "orbital_moments_μB": {"spins along a": {"Cr": -0.017}}}, "ground_state": {"method": "r²SCAN", "program": "dft", "energy_above_hull_meV_per_atom": 70, "magnetic_order": "ferromagnetic"}, "notes_on_the_results": {"notes": ["Spin–orbit coupling is added to the collinear state by second variation. In r²SCAN the spin moments within atomic spheres are Cr 2.86, As −0.11, S −0.05 μB. Without spin–orbit coupling, and on a rough k-mesh, the gap is about 1.4 eV.", "The remaining notes are on the crystal's structure and ground state.", "Without a U, the gap in r²SCAN of a compound with moments on an open d shell can be several times too narrow."]}, "run_times": {"this_property": ["r²SCAN single point with force-theorem magnetic anisotropy (12 atoms, 54 k-points, spin-polarised): 54 s on 4 vCPUs (AMD EPYC)."]}}